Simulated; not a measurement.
{"series": "Diffusion of the O vacancy, at charge +2, along grain boundaries of ZrO2 (monoclinic)", "what_changes": "the boundary", "about": "These values are gathered from the members' own records, and the series may have further members that aren't given here. A pair of members is compared in the methods that have both. The methods disagree on it if two put it in opposite orders, each by more than any stated margin, and it's otherwise too close to tell if one is within that margin. Signs are counted likewise. A percentage is null where the mean size is within the margin. Agreement between methods doesn't show that they're right.", "quantities": [{"quantity": "migration barrier in the easiest direction, in eV", "methods_and_checks": ["r²SCAN forms and saddles in the DFT code, from a learned potential's search, with the other methods as single points on those structures, scaled to their own lattices. They're at 0 K, with one defect in a small periodic cell. Each migration barrier counts from the lowest state in its own cell, so a boundary that binds the mover can have a higher one than the crystal and still carry more. A migration barrier leaves out the cost of forming the defect. A charged cell has no correction for its images. No antisites were sought. DD-PBE0 is a dielectric-dependent hybrid, whose share of exact exchange, 0.206, is one over r²SCAN's electronic permittivity of the host. This sort missed its lab check, of migration barriers in oxides. The mean error of r²SCAN was 2.69 eV for 6 measured activation energies, none in HfO₂ (75% of their size, with all of ours too low). Differences between movers in one oxide were off by 2.33 eV, or 166% of their measured size. A measured one can include the cost of forming the defect, which a migration barrier doesn't."], "members": [{"member": "(100) twin boundary", "r²SCAN": 0.69, "HSE06": 0.75, "DD-PBE0": 0.74, "PBEsol": 0.69}, {"member": "(110) twin boundary", "note": "For the O vacancy, at the boundary: the two grains differ in potential, which draws its charge to one side, and which a real boundary's space charge would partly screen.", "r²SCAN": 0.79, "HSE06": 0.8, "DD-PBE0": 0.79, "PBEsol": 0.74}, {"member": "(101) twin boundary", "r²SCAN": 0.75, "HSE06": 0.78, "DD-PBE0": 0.77, "PBEsol": 0.69}, {"member": "(-111) twin boundary", "note": "For the O vacancy, at the boundary: the two grains differ in potential, which draws its charge to one side, and which a real boundary's space charge would partly screen.", "r²SCAN": 0.8, "HSE06": 0.85, "DD-PBE0": 0.84, "PBEsol": 0.75}], "agreement": {"margin": 0.05, "all methods": {"on_each_member's_sign": {"agree": 4, "disagree": 0}, "on_each_pair's_order": {"agree": 1, "disagree": 0, "too_close_to_tell": 5}}, "HSE06 against r²SCAN": {"on_each_member's_sign": {"agree": 4, "disagree": 0}, "on_each_pair's_order": {"agree": 1, "disagree": 0, "too_close_to_tell": 5}, "mean_difference": 0.0375, "mean_absolute_difference_as_percent_of_the_mean_size": 5.0, "mean_absolute_difference_in_changes_between_members_as_percent_of_their_mean_size": 45.9}, "DD-PBE0 against r²SCAN": {"on_each_member's_sign": {"agree": 4, "disagree": 0}, "on_each_pair's_order": {"agree": 1, "disagree": 0, "too_close_to_tell": 5}, "mean_difference": 0.0275, "mean_absolute_difference_as_percent_of_the_mean_size": 3.6, "mean_absolute_difference_in_changes_between_members_as_percent_of_their_mean_size": 45.9}, "PBEsol against r²SCAN": {"on_each_member's_sign": {"agree": 4, "disagree": 0}, "on_each_pair's_order": {"agree": 1, "disagree": 0, "too_close_to_tell": 5}, "mean_difference": -0.04, "mean_absolute_difference_as_percent_of_the_mean_size": 5.3, "mean_absolute_difference_in_changes_between_members_as_percent_of_their_mean_size": 48.6}}}, {"quantity": "migration barrier in the easiest direction less the perfect crystal's, in eV", "methods_and_checks": ["r²SCAN forms and saddles in the DFT code, from a learned potential's search, with the other methods as single points on those structures, scaled to their own lattices. They're at 0 K, with one defect in a small periodic cell. Each migration barrier counts from the lowest state in its own cell, so a boundary that binds the mover can have a higher one than the crystal and still carry more. A migration barrier leaves out the cost of forming the defect. A charged cell has no correction for its images. No antisites were sought. DD-PBE0 is a dielectric-dependent hybrid, whose share of exact exchange, 0.206, is one over r²SCAN's electronic permittivity of the host. This sort missed its lab check, of migration barriers in oxides. The mean error of r²SCAN was 2.69 eV for 6 measured activation energies, none in HfO₂ (75% of their size, with all of ours too low). Differences between movers in one oxide were off by 2.33 eV, or 166% of their measured size. A measured one can include the cost of forming the defect, which a migration barrier doesn't."], "members": [{"member": "(100) twin boundary", "r²SCAN": -0.01, "HSE06": 0.0, "DD-PBE0": 0.0, "PBEsol": 0.01}, {"member": "(110) twin boundary", "note": "For the O vacancy, at the boundary: the two grains differ in potential, which draws its charge to one side, and which a real boundary's space charge would partly screen.", "r²SCAN": 0.09, "HSE06": 0.05, "DD-PBE0": 0.05, "PBEsol": 0.06}, {"member": "(101) twin boundary", "r²SCAN": 0.05, "HSE06": 0.03, "DD-PBE0": 0.03, "PBEsol": 0.01}, {"member": "(-111) twin boundary", "note": "For the O vacancy, at the boundary: the two grains differ in potential, which draws its charge to one side, and which a real boundary's space charge would partly screen.", "r²SCAN": 0.09, "HSE06": 0.1, "DD-PBE0": 0.1, "PBEsol": 0.08}], "agreement": {"margin": 0.05, "all methods": {"on_each_member's_sign": {"agree": 1, "disagree": 0, "too_close_to_tell": 3}, "on_each_pair's_order": {"agree": 1, "disagree": 0, "too_close_to_tell": 5}}, "HSE06 against r²SCAN": {"on_each_member's_sign": {"agree": 1, "disagree": 0, "too_close_to_tell": 3}, "on_each_pair's_order": {"agree": 1, "disagree": 0, "too_close_to_tell": 5}, "mean_difference": -0.01, "mean_absolute_difference_as_percent_of_the_mean_size": 33.3, "mean_absolute_difference_in_changes_between_members_as_percent_of_their_mean_size": 52.9}, "DD-PBE0 against r²SCAN": {"on_each_member's_sign": {"agree": 1, "disagree": 0, "too_close_to_tell": 3}, "on_each_pair's_order": {"agree": 1, "disagree": 0, "too_close_to_tell": 5}, "mean_difference": -0.01, "mean_absolute_difference_as_percent_of_the_mean_size": 33.3, "mean_absolute_difference_in_changes_between_members_as_percent_of_their_mean_size": 52.9}, "PBEsol against r²SCAN": {"on_each_member's_sign": {"agree": 2, "disagree": 0, "too_close_to_tell": 2}, "on_each_pair's_order": {"agree": 1, "disagree": 0, "too_close_to_tell": 5}, "mean_difference": -0.015, "mean_absolute_difference_as_percent_of_the_mean_size": 41.7, "mean_absolute_difference_in_changes_between_members_as_percent_of_their_mean_size": 58.8}}}]}